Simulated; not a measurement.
{"material": "R3m InSe(0001) on R-3c LaAlO₃(0001)", "family": "junctions of semiconductors and insulators", "design": {"substrate": "LaAlO3", "film": "InSe R3m", "fit": 1}, "method": "One abrupt interface between two stoichiometric slabs in vacuum, at 0 K, with the film strained to the substrate. Indices are on the axes of each space group's standard setting. Each crystal was relaxed beforehand in r²SCAN+rVV10 in VASP. The learned potential PET-MAD ranked its faces and endings, and with D3 chose the arrangement, and but for magnetic metals and some other magnets set the film's thinning and inner displacements and each slab's far face, which DFT holds as they are. r²SCAN+rVV10 in our DFT code (PAW, 480 eV, dipole correction) relaxed up to 6 Å on each side of the interface, and the same atoms of each slab alone, for up to three pairs of endings. The values are those of the pair with the highest work of separation less the cost of its two cuts, which is the potential's less what the bare slabs gain in DFT. Band edges are those of the unstrained bulk crystals in HSE06, plus any spin–orbit shift from r²SCAN in VASP, lined up by the atoms' potentials in each slab's middle, and followed to the interface along any field there.", "check_against_measurements": {"summary": "The valence offsets were compared with published measurements on 103 pairs, whatever face was measured, and the conduction offsets on 40, many of them derived from measured gaps. They were 0.91 and 0.93 eV off (root mean square). Half of the valence offsets were within 0.38 eV, but 19 missed by over 1 eV, and the worst by 3.9 eV. Sorted afterwards, those with a face that is said to be made neutral by a partly filled plane, or with a warning of a field, did no better than predicting no change, and those with a gap of over 6 eV were about 1.2 eV off. The work and the dipole are unchecked. About a fifth of the library was added after this comparison: most of its magnets, ordered alloys and semimetals, every crystal of over 24 atoms, and those with Pr, Nd or a noble gas.", "properties": {"valence offset": {"bar": "missed, with a mean error in a change of 0.92 eV, against a bar of 0.35 and 1.76 for predicting no change", "least_change_taken_as_resolved": "0.95 eV"}, "conduction offset": {"bar": "missed, with a mean error in a change of 0.70 eV, against a bar of 0.35 and 1.42 for predicting no change", "least_change_taken_as_resolved": "0.95 eV"}}}, "known_limit": "Our DFT code often warns that a k-mesh, which is shifted off Γ, lacks the crystal's symmetry. For 107 bulk crystals with that warning, the HSE06 gaps were within 0.1 eV of VASP's. Its effect on the slabs is untested.", "warnings": ["Nothing tests how far the two crystals would react in time, or whether this interface could be grown. Other faces, endings or oxygen contents can give very different values."], "caution": "Some of these results are doubtful; see the notes after them.", "substrate": {"formula": "LaAlO3", "space_group": "R-3c", "lattice_lengths_A": [5.35, 5.35, 13.066], "face": "(0001)", "cells_in_the_ending": 2, "outer_planes_before_relaxing": "LaO₃, Al₂ at 1.1 Å, La₂O₆ at 2.2 Å", "on_the_relaxed_bare_face": "each element's outermost atom lies at a depth of 0.0 Å for O, 0.2 Å for La and 1.4 Å for Al", "hse06_gap_eV": 5.24, "r2scan_rvv10_gap_without_spin_orbit_coupling_eV": 4.34, "spin_orbit_coupling_included": true, "bare_ionisation_energy_eV": 7.07, "bare_electron_affinity_eV": 1.82}, "film": {"formula": "InSe", "space_group": "R3m", "lattice_lengths_A": [4.022, 4.022, 25.297], "face": "(0001)", "cells_in_the_ending": 1, "outer_planes_before_relaxing": "Se, In at 1.3 Å", "on_the_relaxed_bare_face": "each element's outermost atom lies at a depth of 0.0 Å for Se and 1.3 Å for In", "note": "The lattice lengths are the unstrained crystal's, and the bare levels the strained film's.", "hse06_gap_eV": 1.12, "r2scan_rvv10_gap_without_spin_orbit_coupling_eV": 0.8, "spin_orbit_coupling_included": true, "bare_ionisation_energy_eV": 5.67, "bare_electron_affinity_eV": 4.55}, "fit": "7 cells of InSe(0001) on 4 of LaAlO₃(0001), with [5-4-10] along [11-20], in 99.1 Å² and 264 atoms; the film is strained by +0.5% and +0.5% in the plane and −0.2% along its normal", "values": {"valence_offset_eV": 1.49, "conduction_offset_eV": -2.63, "work_of_separation_J_per_m2": 0.29, "shortest_distance_across_A": 3.09, "interface_dipole_eV": 0.1, "alignment": "straddling (type I), with the lower conduction edge in InSe and the higher valence edge in InSe"}, "standard_errors": {}, "definitions": {"valence_offset_eV": "The film's valence edge less the substrate's.", "conduction_offset_eV": "The film's conduction edge less the substrate's.", "work_of_separation_J_per_m2": "The energy to part the interface into two relaxed slabs, with the film still strained.", "shortest_distance_across_A": "The shortest distance between an atom of the substrate and one of the film.", "interface_dipole_eV": "How far joining raises the film's levels against the substrate's, from where a common vacuum level puts them."}, "search": ["the learned potential PET-MAD, with D3's dispersion, relaxed 32 placings, and has a work of separation of 0.36 J/m² for this one", "LaAlO₃(0001) is made neutral by a partly filled outer plane, and ends, before relaxing and in 2 cells of its face, in LaO₃, Al₂ at 1.1 Å, La₂O₆ at 2.2 Å", "InSe ends, before relaxing and in one cell of its face, in Se, In at 1.3 Å"], "other_endings": [], "bonding": "shortest distance across 3.09 Å (Se–O, the film's atom first); contacts within 1.17 times their covalent radii and 0.7 Å of both atoms' shortest: Se–La 3.0 per nm² at 3.15–3.63 Å", "structure": {"cell_A": [[-10.699, 0.0, 0.0], [5.35, -9.266, 0.0], [0.0, 0.0, 60.48]], "symbols": "La O O O Al Al La O O O La O O O Al Al La O O O La O O O Al Al La O O O La O O O Al Al La O O O La O O O Al Al La O O O La O O O Al Al La O O O La O O O Al Al La O O O La O O O Al Al La O O O La O O O Al Al O O La O La O O O Al Al La O O O La O O O Al Al La O O O La O O O Al Al La O O O La O O O Al Al La O O O La O O O Al Al La O O O La O O O Al Al La O O O La O O O Al Al La O O O La O O O Al Al La O O O La O O O Al Al O O La O Se In In Se Se In In Se Se In In Se Se In In Se Se In In Se Se In In Se Se In In Se Se In In Se Se In In Se Se In In Se Se In In Se Se In In Se Se In In Se Se In In Se Se In In Se Se In In Se Se In In Se Se In In Se Se In In Se Se In In Se Se In In Se", "substrate_atoms": 180, "positions_from_the_learned_potential_A": [[-5.33, -2.93, 8.09], [-6.63, -4.9, 8.39], [-3.92, -5.58, 8.25], [-3.28, -2.03, 7.82], [-0.04, -6.23, 9.36], [-5.38, -5.93, 9.27], [-7.98, -4.64, 10.24], [-1.47, -6.82, 10.29], [-4.11, -7.17, 10.22], [-5.1, -4.64, 10.5], [-2.71, -4.64, 10.33], [-9.33, -2.22, 10.25], [-1.44, -2.46, 10.22], [0.15, -4.67, 10.16], [-2.7, -7.7, 11.41], [0.02, -3.1, 11.22], [-2.63, -1.51, 12.5], [-6.63, -3.95, 12.49], [-3.93, -3.63, 12.51], [-2.88, -6.12, 12.41], [-5.4, -6.22, 12.46], [-1.27, -3.99, 12.4], [1.37, -3.77, 12.44], [-0.12, -1.54, 12.4], [-8.02, -4.63, 13.52], [-2.69, -4.62, 13.53], [-2.67, -7.72, 14.62], [1.26, -5.27, 14.62], [-1.41, -5.54, 14.62], [-2.52, -3.09, 14.62], [-0.0, -3.09, 14.62], [-4.09, -5.27, 14.62], [-6.76, -5.54, 14.62], [-5.2, -7.72, 14.62], [-0.0, -6.18, 15.71], [-5.35, -6.18, 15.71], [-0.0, -0.0, 16.8], [-3.94, -2.45, 16.8], [-1.26, -2.19, 16.8], [-0.15, -4.63, 16.8], [-2.67, -4.63, 16.8], [1.41, -2.45, 16.8], [-3.94, -6.82, 16.8], [-5.5, -4.63, 16.8], [-2.67, -7.72, 17.89], [-0.0, -3.09, 17.89], [-0.0, -6.18, 18.98], [-4.09, -8.36, 18.98], [1.26, -3.99, 18.98], [0.15, -1.54, 18.98], [-5.35, -6.18, 18.98], [-1.41, -3.73, 18.98], [-4.09, -3.99, 18.98], [-2.52, -6.18, 18.98], [2.67, -4.63, 20.07], [-2.67, -4.63, 20.07], [-2.67, -7.72, 21.15], [-1.26, -0.9, 21.15], [-6.61, -5.27, 21.15], [-5.5, -7.72, 21.15], [-0.0, -3.09, 21.15], [-3.94, -5.54, 21.15], [-1.26, -5.27, 21.15], [-2.83, -3.09, 21.15], [0.01, -6.2, 22.25], [-5.35, -6.18, 22.26], [-7.98, -4.59, 23.32], [-1.41, -6.81, 23.38], [-4.05, -7.04, 23.34], [-5.24, -4.63, 23.37], [-2.71, -4.66, 23.28], [1.27, -2.22, 23.28], [-1.42, -2.56, 23.25], [0.22, -4.69, 23.35], [-5.38, -3.08, 24.55], [0.03, -3.11, 24.36], [-2.65, -1.54, 25.48], [-6.71, -3.96, 25.55], [-3.92, -3.72, 25.52], [-2.85, -6.16, 25.66], [-5.4, -6.17, 25.55], [-1.22, -4.04, 25.43], [1.44, -3.63, 25.54], [-0.26, -1.54, 25.27], [2.69, -4.9, 26.51], [-2.65, -4.57, 26.39], [1.19, -5.27, 27.47], [-2.16, -3.95, 27.89], [-0.03, -3.19, 27.71], [-6.79, -5.94, 27.39], [-2.65, -7.56, 8.09], [-9.3, -0.27, 8.39], [-6.59, -0.94, 8.25], [-0.6, -6.67, 7.82], [-2.71, -1.59, 9.36], [-8.06, -1.29, 9.27], [-10.66, -0.0, 10.24], [-4.15, -2.18, 10.29], [-6.78, -2.53, 10.22], [-7.77, -0.01, 10.5], [-5.39, -0.01, 10.33], [-6.66, -6.85, 10.25], [1.24, -7.09, 10.22], [-2.52, -0.04, 10.16], [-5.38, -3.07, 11.41], [2.7, -7.73, 11.22], [0.04, -6.15, 12.5], [-3.96, -8.58, 12.49], [-1.26, -8.26, 12.51], [-5.56, -1.49, 12.41], [-8.07, -1.58, 12.46], [1.41, -8.62, 12.4], [4.05, -8.4, 12.44], [2.55, -6.18, 12.4], [-5.35, -9.26, 13.52], [-0.01, -9.25, 13.53], [-5.35, -3.09, 14.62], [-1.41, -0.64, 14.62], [-4.09, -0.9, 14.62], [0.15, -7.72, 14.62], [2.67, -7.72, 14.62], [-6.76, -0.64, 14.62], [-9.44, -0.9, 14.62], [-7.87, -3.09, 14.62], [-2.67, -1.54, 15.71], [-8.02, -1.54, 15.71], [2.67, -4.63, 16.8], [-1.26, -7.08, 16.8], [1.41, -6.82, 16.8], [-2.83, -0.0, 16.8], [-5.35, -0.0, 16.8], [4.09, -7.08, 16.8], [-6.61, -2.19, 16.8], [-8.17, -0.0, 16.8], [-5.35, -3.09, 17.89], [2.67, -7.72, 17.89], [-2.67, -1.54, 18.98], [-6.76, -3.73, 18.98], [3.94, -8.62, 18.98], [2.83, -6.18, 18.98], [-8.02, -1.54, 18.98], [1.26, -8.36, 18.98], [-1.41, -8.62, 18.98], [-5.2, -1.54, 18.98], [-0.0, -0.0, 20.07], [-5.35, -0.0, 20.07], [-5.35, -3.09, 21.15], [1.41, -5.54, 21.15], [-9.29, -0.64, 21.15], [-8.17, -3.09, 21.15], [2.67, -7.72, 21.15], [-6.61, -0.9, 21.15], [-3.94, -0.64, 21.15], [-0.15, -7.72, 21.15], [-2.66, -1.56, 22.25], [-8.03, -1.54, 22.26], [-5.31, -9.22, 23.32], [-4.09, -2.19, 23.35], [-6.73, -2.41, 23.34], [-2.54, -9.26, 23.37], [-5.38, -0.03, 23.28], [3.95, -6.87, 23.28], [1.25, -7.2, 23.25], [-2.47, -0.07, 23.37], [-2.7, -7.71, 24.57], [2.7, -7.74, 24.38], [0.05, -6.17, 25.46], [-4.04, -8.61, 25.51], [-1.24, -8.35, 25.57], [-5.5, -1.51, 25.61], [-8.06, -1.54, 25.54], [1.47, -8.62, 25.5], [4.12, -8.28, 25.54], [2.43, -6.14, 25.23], [0.02, -0.24, 26.49], [0.04, -9.22, 26.42], [-1.46, -0.65, 27.48], [0.59, -8.83, 27.97], [2.66, -7.91, 27.83], [-9.43, -1.24, 27.38], [-5.58, -2.03, 52.66], [-7.88, -2.46, 51.39], [-7.88, -2.47, 48.6], [-1.0, -7.32, 47.34], [-7.88, -2.46, 44.24], [-7.12, -0.26, 42.98], [-7.12, -0.26, 40.19], [-7.88, -2.47, 38.93], [-7.12, -0.26, 35.83], [-9.41, -0.69, 34.57], [2.19, -4.71, 31.85], [-7.12, -0.25, 30.41], [2.82, -8.64, 52.66], [0.53, -9.08, 51.39], [0.53, -9.09, 48.6], [2.06, -4.67, 47.34], [0.53, -9.08, 44.24], [1.29, -6.88, 42.98], [1.29, -6.88, 40.19], [0.53, -9.09, 38.93], [1.29, -6.88, 35.83], [-1.01, -7.32, 34.57], [-5.6, -1.99, 31.72], [1.32, -6.89, 30.64], [-1.76, -3.35, 52.66], [-4.05, -3.79, 51.39], [-4.06, -3.79, 48.6], [2.82, -8.64, 47.34], [-4.06, -3.79, 44.24], [-3.29, -1.58, 42.98], [-3.29, -1.58, 40.19], [-4.06, -3.79, 38.93], [-3.29, -1.58, 35.83], [-5.59, -2.02, 34.55], [-4.83, -5.97, 31.75], [-3.29, -1.58, 30.47], [-4.82, -6.0, 52.66], [3.59, -6.44, 51.39], [3.58, -6.44, 48.6], [-5.59, -2.03, 47.34], [3.58, -6.44, 44.24], [-6.35, -4.23, 42.98], [-6.35, -4.23, 40.19], [3.58, -6.44, 38.93], [-6.35, -4.23, 35.83], [2.06, -4.67, 34.61], [2.83, -8.72, 31.84], [-6.34, -4.21, 30.45], [-9.4, -0.7, 52.66], [-1.0, -1.14, 51.39], [-1.0, -1.14, 48.6], [-4.82, -6.0, 47.34], [-1.0, -1.14, 44.24], [-5.59, -8.2, 42.98], [-5.59, -8.2, 40.19], [-1.0, -1.14, 38.93], [-5.59, -8.2, 35.83], [2.82, -8.65, 34.61], [-1.89, -3.39, 31.8], [-5.63, -8.19, 30.5], [2.06, -4.67, 52.66], [-0.23, -5.11, 51.39], [-0.24, -5.11, 48.6], [-9.41, -0.7, 47.34], [-0.24, -5.11, 44.24], [0.53, -2.9, 42.98], [0.53, -2.91, 40.19], [-0.24, -5.11, 38.93], [0.53, -2.91, 35.83], [-1.78, -3.35, 34.58], [-1.06, -7.36, 31.76], [0.53, -2.93, 30.76], [-1.0, -7.32, 52.66], [-3.29, -7.76, 51.39], [-3.29, -7.76, 48.6], [-1.77, -3.35, 47.34], [-3.29, -7.76, 44.24], [-2.53, -5.55, 42.98], [-2.53, -5.56, 40.19], [-3.29, -7.76, 38.93], [-2.53, -5.55, 35.83], [-4.83, -5.99, 34.56], [-9.35, -0.61, 31.77], [-2.54, -5.59, 30.47]], "relaxed_positions_A": [[-5.33, -2.93, 8.09], [-6.63, -4.9, 8.39], [-3.92, -5.58, 8.25], [-3.28, -2.03, 7.82], [-0.04, -6.23, 9.36], [-5.38, -5.93, 9.27], [-7.98, -4.64, 10.24], [-1.47, -6.82, 10.29], [-4.11, -7.17, 10.22], [-5.1, -4.64, 10.5], [-2.71, -4.64, 10.33], [-9.33, -2.22, 10.25], [-1.44, -2.46, 10.22], [0.15, -4.67, 10.16], [-2.7, -7.7, 11.41], [0.02, -3.1, 11.22], [-2.63, -1.51, 12.5], [-6.63, -3.95, 12.49], [-3.93, -3.63, 12.51], [-2.88, -6.12, 12.41], [-5.4, -6.22, 12.46], [-1.27, -3.99, 12.4], [1.37, -3.77, 12.44], [-0.12, -1.54, 12.4], [-8.02, -4.63, 13.52], [-2.69, -4.62, 13.53], [-2.67, -7.72, 14.62], [1.26, -5.27, 14.62], [-1.41, -5.54, 14.62], [-2.52, -3.09, 14.62], [0.0, -3.09, 14.62], [-4.09, -5.27, 14.62], [-6.76, -5.54, 14.62], [-5.2, -7.72, 14.62], [0.0, -6.18, 15.71], [-5.35, -6.18, 15.71], [0.0, 0.0, 16.8], [-3.94, -2.45, 16.8], [-1.26, -2.19, 16.8], [-0.15, -4.63, 16.8], [-2.67, -4.63, 16.8], [1.41, -2.45, 16.8], [-3.94, -6.82, 16.8], [-5.5, -4.63, 16.8], [-2.67, -7.72, 17.89], [0.0, -3.09, 17.89], [0.0, -6.18, 18.98], [-4.09, -8.36, 18.98], [1.26, -3.99, 18.98], [0.15, -1.54, 18.98], [-5.35, -6.18, 18.98], [-1.41, -3.73, 18.98], [-4.09, -3.99, 18.98], [-2.52, -6.18, 18.98], [2.67, -4.63, 20.07], [-2.67, -4.63, 20.07], [-2.67, -7.72, 21.15], [-1.26, -0.9, 21.15], [-6.61, -5.27, 21.15], [-5.5, -7.72, 21.15], [0.0, -3.09, 21.15], [-3.94, -5.54, 21.15], [-1.26, -5.27, 21.15], [-2.83, -3.09, 21.15], [0.01, -6.2, 22.25], [-5.35, -6.18, 22.26], [-7.98, -4.6, 23.32], [-1.41, -6.81, 23.39], [-4.05, -7.04, 23.35], [-5.24, -4.63, 23.38], [-2.71, -4.66, 23.29], [1.28, -2.21, 23.3], [-1.42, -2.56, 23.26], [0.22, -4.69, 23.37], [-5.38, -3.08, 24.56], [0.03, -3.11, 24.37], [-2.65, -1.54, 25.49], [-6.71, -3.96, 25.54], [-3.92, -3.73, 25.53], [-2.83, -6.15, 25.67], [-5.39, -6.17, 25.55], [-1.21, -4.03, 25.47], [1.45, -3.63, 25.56], [-0.26, -1.54, 25.29], [2.69, -4.89, 26.51], [-2.65, -4.56, 26.41], [1.2, -5.27, 27.49], [-2.16, -3.94, 27.92], [-0.02, -3.18, 27.69], [-6.78, -5.91, 27.41], [-2.65, -7.56, 8.09], [-9.3, -0.27, 8.39], [-6.59, -0.94, 8.25], [-0.6, -6.67, 7.82], [-2.71, -1.59, 9.36], [-8.06, -1.29, 9.27], [-10.66, -0.0, 10.24], [-4.15, -2.18, 10.29], [-6.78, -2.53, 10.22], [-7.77, -0.01, 10.5], [-5.39, -0.01, 10.33], [-6.66, -6.85, 10.25], [1.24, -7.09, 10.22], [-2.52, -0.04, 10.16], [-5.38, -3.07, 11.41], [2.7, -7.73, 11.22], [0.04, -6.15, 12.5], [-3.96, -8.58, 12.49], [-1.26, -8.26, 12.51], [-5.56, -1.49, 12.41], [-8.07, -1.58, 12.46], [1.41, -8.62, 12.4], [4.05, -8.4, 12.44], [2.55, -6.18, 12.4], [-5.35, -9.26, 13.52], [-0.01, -9.25, 13.53], [-5.35, -3.09, 14.62], [-1.41, -0.64, 14.62], [-4.09, -0.9, 14.62], [0.15, -7.72, 14.62], [2.67, -7.72, 14.62], [-6.76, -0.64, 14.62], [-9.44, -0.9, 14.62], [-7.87, -3.09, 14.62], [-2.67, -1.54, 15.71], [-8.02, -1.54, 15.71], [2.67, -4.63, 16.8], [-1.26, -7.08, 16.8], [1.41, -6.82, 16.8], [-2.83, 0.0, 16.8], [-5.35, 0.0, 16.8], [4.09, -7.08, 16.8], [-6.61, -2.19, 16.8], [-8.17, 0.0, 16.8], [-5.35, -3.09, 17.89], [2.67, -7.72, 17.89], [-2.67, -1.54, 18.98], [-6.76, -3.73, 18.98], [3.94, -8.62, 18.98], [2.83, -6.18, 18.98], [-8.02, -1.54, 18.98], [1.26, -8.36, 18.98], [-1.41, -8.62, 18.98], [-5.2, -1.54, 18.98], [0.0, 0.0, 20.07], [-5.35, 0.0, 20.07], [-5.35, -3.09, 21.15], [1.41, -5.54, 21.15], [-9.29, -0.64, 21.15], [-8.17, -3.09, 21.15], [2.67, -7.72, 21.15], [-6.61, -0.9, 21.15], [-3.94, -0.64, 21.15], [-0.15, -7.72, 21.15], [-2.66, -1.56, 22.25], [-8.03, -1.55, 22.26], [-5.31, -9.23, 23.32], [-4.09, -2.19, 23.37], [-6.73, -2.41, 23.35], [-2.55, -9.26, 23.38], [-5.38, -0.03, 23.29], [3.96, -6.87, 23.3], [1.26, -7.2, 23.27], [-2.47, -0.07, 23.39], [-2.7, -7.71, 24.57], [2.7, -7.74, 24.39], [0.04, -6.18, 25.47], [-4.04, -8.6, 25.52], [-1.24, -8.36, 25.57], [-5.49, -1.51, 25.63], [-8.05, -1.53, 25.55], [1.47, -8.62, 25.51], [4.12, -8.27, 25.57], [2.43, -6.15, 25.26], [0.02, -0.24, 26.5], [0.04, -9.22, 26.43], [-1.44, -0.64, 27.51], [0.58, -8.8, 27.99], [2.68, -7.89, 27.79], [-9.43, -1.23, 27.4], [-5.59, -2.04, 52.65], [-7.88, -2.48, 51.39], [-7.89, -2.48, 48.6], [-1.01, -7.33, 47.34], [-7.89, -2.48, 44.23], [-7.12, -0.27, 42.98], [-7.12, -0.28, 40.19], [-7.89, -2.48, 38.93], [-7.12, -0.27, 35.82], [-9.41, -0.7, 34.57], [2.17, -4.74, 31.84], [-7.13, -0.27, 30.43], [2.81, -8.66, 52.65], [0.52, -9.1, 51.39], [0.52, -9.1, 48.6], [2.05, -4.69, 47.34], [0.52, -9.1, 44.23], [1.28, -6.89, 42.98], [1.28, -6.89, 40.19], [0.52, -9.1, 38.93], [1.28, -6.89, 35.82], [-1.01, -7.34, 34.56], [-5.6, -2.01, 31.73], [1.3, -6.9, 30.63], [-1.77, -3.36, 52.65], [-4.06, -3.8, 51.39], [-4.07, -3.81, 48.6], [2.81, -8.66, 47.34], [-4.07, -3.8, 44.23], [-3.3, -1.6, 42.98], [-3.3, -1.6, 40.19], [-4.07, -3.8, 38.93], [-3.3, -1.6, 35.82], [-5.6, -2.03, 34.54], [-4.84, -5.99, 31.75], [-3.31, -1.6, 30.46], [-4.83, -6.01, 52.65], [3.58, -6.45, 51.39], [3.57, -6.45, 48.6], [-5.6, -2.04, 47.34], [3.57, -6.45, 44.23], [-6.36, -4.24, 42.98], [-6.36, -4.25, 40.19], [3.58, -6.45, 38.93], [-6.36, -4.24, 35.82], [2.06, -4.69, 34.6], [2.8, -8.73, 31.83], [-6.35, -4.23, 30.46], [-9.41, -0.72, 52.65], [-1.01, -1.16, 51.39], [-1.01, -1.16, 48.6], [-4.83, -6.01, 47.34], [-1.01, -1.16, 44.23], [-5.6, -8.21, 42.98], [-5.6, -8.22, 40.19], [-1.01, -1.16, 38.93], [-5.6, -8.22, 35.82], [2.81, -8.66, 34.6], [-1.9, -3.4, 31.78], [-5.64, -8.21, 30.51], [2.05, -4.69, 52.65], [-0.24, -5.13, 51.39], [-0.25, -5.13, 48.6], [-9.42, -0.72, 47.34], [-0.25, -5.13, 44.23], [0.52, -2.92, 42.98], [0.52, -2.92, 40.19], [-0.25, -5.13, 38.93], [0.52, -2.92, 35.82], [-1.79, -3.37, 34.57], [-1.07, -7.37, 31.76], [0.52, -2.95, 30.79], [-1.01, -7.33, 52.65], [-3.3, -7.77, 51.39], [-3.3, -7.78, 48.6], [-1.77, -3.36, 47.34], [-3.3, -7.77, 44.23], [-2.54, -5.57, 42.98], [-2.54, -5.57, 40.19], [-3.3, -7.78, 38.93], [-2.54, -5.57, 35.82], [-4.84, -6.01, 34.56], [-9.36, -0.63, 31.77], [-2.55, -5.61, 30.48]], "largest_force_eV_per_A": 0.007}, "notes_on_the_results": {"warnings": ["LaAlO₃'s bare levels, and so the dipole, are those of its partly filled plane, and may be far from a real surface's. So may the line-up, where the crystals hardly bond.", "The joined cell has rearranged, moving an atom of O in LaAlO₃ by 1.2 Å, and another search could end elsewhere."]}, "run_times": ["structure search with the learned potential PET-MAD and D3 (264 atoms): 895 s on 16 vCPUs (AMD EPYC).", "r²SCAN+rVV10 potentials and edges of a bulk crystal in our DFT code, 2 runs (4 to 10 atoms): 8 to 9 s each on 16 vCPUs (Intel Xeon).", "HSE06 band edges of a bulk crystal in our DFT code, 2 runs (4 to 10 atoms): 6 to 13 s each on 16 vCPUs (AMD EPYC).", "r²SCAN+rVV10 relaxation of a slab in our DFT code, 3 runs (84 to 264 atoms): 48 to 1,438 s each on 16 vCPUs (AMD EPYC, Intel Xeon).", "r²SCAN+rVV10 single point of a slab in our DFT code, 3 runs (84 to 264 atoms): 31 to 812 s each on 16 vCPUs (AMD EPYC, Intel Xeon)."]}